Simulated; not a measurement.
{"property": "nucleation of a metal on a surface: a small cluster, flat against heaped", "metal": "Ir", "atoms": 2, "substrate": "Ag(111)", "series": ["Ir clusters on Ag(111), by the number of atoms", "Clusters of 2 atoms on Ag(111), by the metal", "Clusters of 2 Ir atoms, by the substrate"], "slab": "The slab was cut from the bulk crystal, and its lowest 32 atoms are held. Its cell has 64 atoms.", "method": "Plane-wave PAW DFT, with a dipole correction, a 3×3 k-mesh and 0.15 eV of Gaussian smearing, from which the energies are extrapolated to none. r²SCAN+rVV10 (cutoff 570 eV) chose the structures. RPBE (420 eV) and PBEsol (420 eV) relaxed those again wherever they give a value, with no wider search. Each of these has its own lattice constant. In the DFT code each final energy had a search for lower electronic states with collinear spins, which doesn't try every magnetic order. There is no spin–orbit, zero-point or thermal term, and no vibrations were calculated. The free atom is in each method's lowest state, which needn't be the real atom's.", "search": "The learned potentials PET-MAD-S v1.6.0 and PET-OMat-S v1.0.0 (with D3) relaxed 200 random, grown and altered starts, and any that split or came within 4.3 Å of its periodic image was dropped. r²SCAN+rVV10 at 450 eV on a 2×2 k-mesh shifted off Γ began to relax 7 of their low structures, and went on with 5, of which 3 had the full settings. A potential also chose some of the relaxations' steps, but every structure here ends on DFT's own forces (at most 0.06 eV/Å, or 0.08 in the other relaxed methods).", "definitions": "A cluster is heaped if an atom sits on top of others, or stands over 1.2 Å above one and clearly further from the slab, so an upright one counts. Any other is called flat, and can be tilted, puckered or even three-dimensional. Either may be a saddle. One under which a bond of the slab has parted counts apart, as reacted. Reactions, alloying and defects weren't searched for. But for their difference, the energies are of the lower of flat and heaped, and a positive binding is a gain.", "known_errors": "This method missed our own marks against measurements. In r²SCAN+rVV10, dimers' binding on metals had a median error of 47% (0.09 eV; always guessing the measured median gives 34%), too strong in 6 of 14, with the right sign in 10 of 11 changes over 0.1 eV. Lone atoms' binding, nearly all on metals, had a median error of 26% (0.53 eV; always guessing the measured median gives 15%), too strong in 21 of 26, with the right sign in 48 of 62 changes over 0.1 eV. Whether the flat cluster of six is the lower gave the observed wetting in 50 of 59 pairs, and wrongly said 'wets' in 9 and 'does not wet' in 0, while guessing that metals alone are wetted gets 50. No nitride, silica or passivated face was among these. A search of twice the effort from another seed, on 25 random pairs of this sort, ended over 0.1 eV lower for 8 of 129 structures and as much higher for 1 (by at most 1.2 eV, or 11% of that one's binding against free atoms). It found 6 forms that the first hadn't, and missed 3. With a denser mesh (and a metal one layer thicker) or a wider sheet, the binding per atom of 12 clusters of four against free atoms moved by at most 0.09 eV (2%). Heaped less flat moved by at most 0.11 eV (10% of its mean size), but for one case whose new search missed the lowest heap, by 2.0 eV.", "energies_eV": {"heaped less flat, for the whole cluster (positive if flat is lower)": {"r²SCAN+rVV10": 1.65, "RPBE": 1.13, "PBEsol": 1.69}, "binding per atom, against lone adatoms": {"r²SCAN+rVV10": 1.04, "RPBE": 1.02, "PBEsol": 1.09}, "binding of the last atom, against a lone adatom": {"r²SCAN+rVV10": 2.08, "RPBE": 2.03, "PBEsol": 2.19}, "energy per atom over the bulk metal": {"r²SCAN+rVV10": 3.25, "RPBE": 2.92, "PBEsol": 3.42}, "binding per atom, against free atoms": {"r²SCAN+rVV10": 4.33, "RPBE": 3.61, "PBEsol": 4.96}}, "agreement_on_the_sign": {"heaped less flat, for the whole cluster (positive if flat is lower)": "all 3 methods agree", "binding per atom, against lone adatoms": "all 3 methods agree"}, "structures_in_r²SCAN+rVV10": {"surface_cell_ang": [[11.53, 0.0], [5.77, 9.99]], "flat": {"shape": "a line", "raised_atoms": 0, "distances_between_neighbours_ang": [2.34], "each_atom's_nearest_in_the_slab_ang": ["Ag 2.64, Ag 2.65, Ag 2.85", "Ag 2.64, Ag 2.66, Ag 2.89, Ag 3.00"], "heights_over_the_clean_slab's_highest_atom_but_H_ang": [1.94, 1.95], "largest_move_of_a_slab_atom_but_H_ang": 0.38, "bader_charge_e": -0.44, "atoms'_Hirshfeld_moments_muB": [1.5, 1.5], "moment_of_the_cell_muB": 2.9, "work_function_eV": 4.61, "binding_within_the_cluster_lifted_off_and_frozen_eV": 3.85, "binding_of_that_frozen_cluster_to_the_slab_eV": 4.8, "distance_to_its_periodic_image_ang": 9.5, "atoms_from_its_middle_ang": ["Ir -0.03 -1.17 -0.01", "Ir 0.03 1.17 0.01"], "nearest_slab_atoms_ang": ["Ag -0.60 0.03 -2.29", "Ag 1.08 -2.57 -1.97", "Ag 1.06 2.62 -1.97", "Ag -1.84 -2.46 -1.78", "Ag -1.82 2.50 -1.76", "Ag 2.27 0.02 -1.62"]}, "heaped": {"shape": "a line", "raised_atoms": 1, "distances_between_neighbours_ang": [2.24], "each_atom's_nearest_in_the_slab_ang": ["Ag 4.49", "Ag 2.57, Ag 2.57, Ag 2.84, Ag 2.90"], "heights_over_the_clean_slab's_highest_atom_but_H_ang": [4.05, 1.81], "largest_move_of_a_slab_atom_but_H_ang": 0.28, "bader_charge_e": -0.27, "atoms'_Hirshfeld_moments_muB": [2.1, 0.9], "moment_of_the_cell_muB": 3.3, "work_function_eV": 4.63, "binding_within_the_cluster_lifted_off_and_frozen_eV": 4.06, "binding_of_that_frozen_cluster_to_the_slab_eV": 2.94, "distance_to_its_periodic_image_ang": 11.5, "atoms_from_its_middle_ang": ["Ir 0.00 0.05 1.12", "Ir 0.00 -0.05 -1.12"], "nearest_slab_atoms_ang": ["Ag 1.67 -0.10 -3.06", "Ag -1.68 -0.10 -3.06", "Ag 0.00 2.26 -2.79", "Ag 0.00 -2.45 -2.75"]}}, "lone_adatom": {"binding_against_the_free_atom_eV": {"r²SCAN+rVV10": 3.28, "RPBE": 2.59, "PBEsol": 3.86}, "in_r²SCAN+rVV10": {"each_atom's_nearest_in_the_slab_ang": ["Ag 2.62, Ag 2.62, Ag 2.62"], "heights_over_the_clean_slab's_highest_atom_but_H_ang": [1.92], "largest_move_of_a_slab_atom_but_H_ang": 0.1, "bader_charge_e": -0.24, "atoms'_Hirshfeld_moments_muB": [1.7], "moment_of_the_cell_muB": 1.7, "work_function_eV": 4.49}}, "free_atom's_unpaired_electrons": {"r²SCAN+rVV10": 3.0, "RPBE": 3.0, "PBEsol": 3.0}, "bulk_metal_cohesive_energy_eV": {"r²SCAN+rVV10": 7.58, "RPBE": 6.53, "PBEsol": 8.38}, "clean_slab_in_r²SCAN+rVV10": {"work_function_eV": 4.53}, "run_times": ["search for a cluster's structures on the learned potential PET-MAD-S v1.6.0, 2 runs (65 to 66 atoms): 171 to 206 s each on 8 vCPUs (AMD EPYC, Intel Xeon).", "search for a cluster's structures on the learned potential PET-OMat-S v1.0.0, 2 runs (65 to 66 atoms): 74 to 138 s each on 8 vCPUs (AMD EPYC).", "r²SCAN+rVV10 points of a first look at a cluster (first steps chosen on PET-MAD-S v1.6.0, corrected to them), in the DFT code, 6 runs (65 to 66 atoms): 199 to 916 s each on 8 vCPUs (AMD EPYC, Intel Xeon).", "r²SCAN+rVV10 points of a first look at a cluster (first steps chosen on PET-OMat-S v1.0.0, corrected to them), in the DFT code, 7 runs (65 to 66 atoms): 259 to 928 s each on 8 vCPUs (AMD EPYC, Intel Xeon).", "r²SCAN+rVV10 points that relax a cluster, with the search for lower states (first steps chosen on PET-OMat-S v1.0.0, corrected to them), in the DFT code, 3 runs (65 to 66 atoms): 1,049 to 1,133 s each on 16 vCPUs (Intel Xeon).", "r²SCAN+rVV10 points that relax a cluster, with the search for lower states (first steps chosen on PET-MAD-S v1.6.0, corrected to them), in the DFT code, 2 runs (66 atoms): 1,051 to 2,694 s each on 16 vCPUs (AMD EPYC, Intel Xeon).", "RPBE points that relax a cluster, with the search for lower states (first steps chosen on PET-OMat-S v1.0.0, corrected to them), in the DFT code, 2 runs (65 to 66 atoms): 471 to 535 s each on 16 vCPUs (Intel Xeon).", "PBEsol points that relax a cluster, with the search for lower states (first steps chosen on PET-OMat-S v1.0.0, corrected to them), in the DFT code, 2 runs (65 to 66 atoms): 360 to 394 s each on 16 vCPUs (Intel Xeon).", "r²SCAN+rVV10 single points of a cluster lifted off its slab, with the search for lower states, in the DFT code, 2 runs (2 atoms): 186 to 189 s each on 8 vCPUs (AMD EPYC).", "RPBE points that relax a cluster, with the search for lower states (first steps chosen on PET-MAD-S v1.6.0, corrected to them), in the DFT code (66 atoms): 447 s on 16 vCPUs (AMD EPYC).", "PBEsol points that relax a cluster, with the search for lower states (first steps chosen on PET-MAD-S v1.6.0, corrected to them), in the DFT code (66 atoms): 445 s on 16 vCPUs (Intel Xeon).", "r²SCAN+rVV10 relaxation of a bulk metal in the DFT code, 2 runs (1 atoms): 8 to 12 s each on 8 vCPUs (AMD EPYC).", "r²SCAN+rVV10 relaxation of a clean slab (64 atoms): 332 s on 16 vCPUs (AMD EPYC).", "test of whether clusters break a slab's bonds, on the learned potential PET-MAD-S v1.6.0 (68 atoms): 154 s on 4 vCPUs (AMD EPYC).", "test of whether clusters break a slab's bonds, on the learned potential PET-OMat-S v1.0.0 (68 atoms): 108 s on 4 vCPUs (AMD EPYC).", "RPBE relaxation of a bulk metal in the DFT code, 2 runs (1 atoms): 8 to 9 s each on 8 vCPUs (AMD EPYC).", "RPBE relaxation of a clean slab, 2 runs (64 atoms): 20 to 197 s each on 16 vCPUs (AMD EPYC).", "PBEsol relaxation of a bulk metal in the DFT code, 2 runs (1 atoms): 8 s each on 8 vCPUs (AMD EPYC).", "PBEsol relaxation of a clean slab, 2 runs (64 atoms): 19 to 202 s each on 16 vCPUs (AMD EPYC).", "r²SCAN+rVV10 single point of a clean slab, with the search for lower states, in the DFT code (64 atoms): 626 s on 16 vCPUs (AMD EPYC).", "r²SCAN+rVV10 states of a free atom in the DFT code (1 atoms): 242 s on 8 vCPUs (AMD EPYC).", "RPBE single point of a clean slab, with the search for lower states, in the DFT code (64 atoms): 211 s on 16 vCPUs (AMD EPYC).", "RPBE states of a free atom in the DFT code (1 atoms): 49 s on 8 vCPUs (AMD EPYC).", "PBEsol single point of a clean slab, with the search for lower states, in the DFT code (64 atoms): 175 s on 16 vCPUs (AMD EPYC).", "PBEsol states of a free atom in the DFT code (1 atoms): 30 s on 8 vCPUs (AMD EPYC)."]}